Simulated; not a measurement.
{"film": "amorphous In–Ta oxide (In:Ta = 5:1)", "atoms_in_a_cell": {"In": 50, "Ta": 10, "O": 100}, "method": "Plane-wave PAW calculations in our DFT code, on periodic amorphous cells of 52 to 72 metal atoms, which a learned potential quenched and r²SCAN relaxed. The other methods are single points there, and the nuclei are at rest. DD-PBE0 has 1/ε∞ of exact exchange, and HISS is a double range-separated hybrid. DD-RSH-CAM has Thomas and Fermi's range here, counting any filled outer d shells, which isn't fitted to ε(q) as the published method's is. In the gaps that share is 0.243 and that range 1.26 Å⁻¹, while for ε∞ DD-PBE0's share is 1.11 over r²SCAN's ε∞ of the cell. The structures are from the one k-point (¼, ¼, ¼), and the levels and masses from a 2×2×2 mesh that includes Γ. Permittivities are by perturbation theory, with the field on a shifted 2×2×2 mesh in r²SCAN, and at that one k-point in DD-PBE0, which lowered a hybrid's ε∞ by 1% in a cell of InGaZnO₄. The middle of the smooth cutoff is at 540 eV, or 510 in the hybrids and 570 in TASK, and the ageing's trials were at 330.", "film's_making": "The film is modelled by 6 cubic and periodic cells of 160 atoms, with no surface and no hydrogen of their own. They're fully oxidised (In at +3, Ta at +5), so no cation dopes them, and they have no carriers. A learned potential cooled each from a melt, at 30 K/ps from 1,900 to 700 K, at no pressure. Its cations began mixed at random, and cells so small can't show whether they would separate. r²SCAN relaxed the cells to zero pressure, though a cube keeps a shear stress, mostly of 1 to 2 GPa, and aged them: it put a vacancy (neutral, and +2) or a proton at each O, or a hydride beside each metal atom, relaxed, undid that and relaxed again, and kept forms that were over 0.04 eV lower with no O–O or metal–metal bond. A wider search can still find lower ones. A sputtered or ALD film isn't made so, and its structure may differ.", "definitions": "The gap is from the highest filled level to the lowest empty one. The former is a localised tail state, so it isn't a Tauc gap. An edge's zero is the electrostatic potential within 0.5 Å of the O nuclei, less the free atom's, as a mean. It depends on the PAW datasets, so only changes between films in one method mean anything. Those aren't band offsets, since the zero moves with O's neighbours, as a core level does. The mass is the mean of three at the conduction band's minimum, with no carriers. The ions' part is harmonic and at fixed strain, and one soft mode can raise it greatly, so a film's is its cells' median. A metal atom is bonded to each O within 2.65 Å for In and 2.6 Å for Ta. The number of atoms that a state is spread over is the inverse of the sum of their shares' squares. Bragg strength is the mean of the three largest |⟨exp(ik·r)⟩|², and crystal-like atoms are counted by Steinhardt's q₆, each for the more ordered of the cations and the anions. A cell that passed 0.35 or 25% was dropped.", "known_errors": "The following tests are of the same methods in amorphous In–Ga–Zn oxides, and not in this film. In one cell of InGaZnO₄, Γ alone gave gaps within 0.05 eV (1.1%) of this mesh's in r²SCAN, TASK, HSE06, PBE0, DD-RSH-CAM and G₀W₀, and finer meshes raised r²SCAN's ε∞ by 0.4%. G₀W₀'s gap there, at Γ, was 21% wider from HSE06 than from r²SCAN. Before any ageing, eight cells of InGaZnO₄ that were three times as large had mean gaps at Γ 11 ± 4% narrower in r²SCAN and 7 ± 2% in HSE06 than eight of 168 atoms (with standard errors). So the gap isn't converged in size, probably since a larger cell holds a deeper tail state. In r²SCAN those cells were 1.3 ± 0.8% denser, and their mean bonds 0.1 to 0.2% longer. For ten cells drawn at random across the films, r²SCAN in VASP (at 600 eV, with its own PAW datasets) gave gaps at Γ 1.2 to 2.7% narrower than our DFT code's, and pressures of 0.8 to 1.1 GPa, which our DFT code's stiffnesses turn into 0.8 to 1.2% more volume. With harder datasets, at 750 eV and Γ alone, one of them had −0.6 GPa.", "lab_check": "Measured amorphous oxides with Sn, Si or Mg were compared with the nearest of our films, or with a mean of two. Films with W, Al, Hf or any other added cation weren't checked, nor were any masses, edges or permittivities. Four densities, of In–Si and In–Sn oxides, were 7.2% off in r²SCAN (root mean square), and their changes by 60% of the measured ones, which misses our bars of 5 and 50%. In–Si's three were 5 to 9% too high and In–Sn's 4% too low, but they were measured in different ways. With no bar set, ours were 16 and 21% denser than an ALD Sn–Zn oxide and SnO₂ from solution. The peaks of nine In–O, Sn–O and Zn–O bond lengths were 0.8% off (root mean square), within our bar of 2%. Against six measured gaps of oxides with Sn or Mg, HSE06's were 17 to 45% too narrow (31% on average), which misses our bar of 15%, r²SCAN's 63% and TASK's 36%, while DD-RSH-CAM's were on average 18% too wide. HISS's and DD-PBE0's were 12 and 15% off, either way (root mean squares). No method gave the changes from film to film better than guessing none, though the papers' ways of reading a gap differ by about as much as their films do. A measured gap is an extrapolated onset, which leaves out the tail states that set these.", "cell": 6, "structure_in_r²SCAN": {"cube's_side_Å": 12.7196, "positions_Å": ["In 3.355 4.587 7.997", "In 4.760 12.550 3.922", "In 11.752 3.700 4.354", "In 7.253 7.200 2.821", "In 8.717 3.755 3.392", "In 1.245 3.252 1.551", "In 7.822 0.192 4.791", "In 2.068 12.212 10.160", "In 0.241 0.605 12.649", "In 11.624 0.038 9.641", "In 4.577 5.327 11.025", "In 5.719 2.596 6.429", "In 8.288 8.589 6.926", "In 0.092 10.100 1.879", "In 6.087 12.091 7.562", "In 5.477 7.013 7.791", "In 5.599 9.437 4.938", "In 10.406 7.582 9.706", "In 9.325 12.169 12.625", "In 1.171 6.277 9.895", "In 0.079 9.659 5.090", "In 9.556 11.670 7.479", "In 2.246 7.595 6.739", "In 3.941 5.630 1.770", "In 8.891 8.441 0.383", "In 12.670 9.728 8.609", "In 3.949 2.073 0.448", "In 8.129 5.186 6.008", "In 9.249 2.292 7.106", "In 5.641 3.277 3.306", "In 8.656 1.765 10.292", "In 10.405 3.056 0.694", "In 12.106 6.676 12.504", "In 1.704 2.840 10.489", "In 1.418 12.707 3.522", "In 10.794 4.352 10.503", "In 3.102 8.999 3.120", "In 11.430 10.078 11.592", "In 2.071 8.696 11.685", "In 6.729 10.602 2.222", "In 10.271 6.301 2.651", "In 7.470 1.307 1.529", "In 2.325 3.162 4.633", "In 4.766 5.923 4.690", "In 10.905 0.042 2.987", "In 7.148 4.995 0.396", "In 2.864 10.973 6.499", "In 0.712 6.591 3.424", "In 12.154 0.597 6.133", "In 5.320 8.491 12.585", "Ta 9.620 9.745 4.032", "Ta 2.837 1.409 7.494", "Ta 5.186 1.924 10.046", "Ta 7.676 4.728 9.263", "Ta 4.303 9.458 9.402", "Ta 7.550 9.624 9.912", "Ta 6.330 12.037 11.586", "Ta 3.384 11.307 0.866", "Ta 0.024 3.878 7.633", "Ta 11.338 6.903 6.193", "O 0.840 4.429 3.244", "O 9.183 5.710 9.920", "O 2.056 1.873 3.007", "O 11.617 8.020 7.701", "O 6.450 8.045 6.240", "O 2.789 6.909 2.949", "O 0.505 1.065 10.491", "O 3.066 4.033 0.901", "O 6.247 4.460 5.148", "O 4.434 10.704 7.904", "O 3.817 4.400 3.644", "O 0.636 3.845 5.814", "O 6.883 2.867 9.846", "O 4.452 0.625 6.961", "O 11.452 5.893 4.458", "O 3.578 8.139 8.257", "O 9.280 10.136 5.963", "O 11.012 8.582 4.975", "O 3.215 1.237 9.710", "O 2.135 10.903 2.284", "O 12.653 12.293 1.841", "O 0.325 9.415 12.708", "O 5.393 7.603 3.694", "O 5.103 5.367 8.996", "O 7.413 6.066 7.909", "O 2.972 11.950 4.706", "O 2.124 12.006 12.414", "O 9.299 3.435 9.012", "O 11.178 4.816 12.532", "O 4.137 8.097 10.915", "O 9.625 0.891 1.486", "O 11.809 1.540 4.208", "O 11.215 12.304 11.738", "O 9.195 11.685 3.716", "O 5.724 2.450 1.399", "O 1.782 2.947 8.250", "O 5.789 10.577 10.331", "O 1.424 6.706 12.022", "O 10.539 7.980 11.866", "O 11.854 6.255 10.271", "O 3.449 9.097 5.331", "O 12.264 2.216 1.050", "O 0.942 8.855 3.371", "O 1.942 2.040 12.471", "O 6.091 5.209 2.272", "O 9.412 6.902 6.278", "O 1.127 8.377 9.775", "O 11.649 2.341 7.380", "O 8.679 8.415 8.920", "O 8.458 5.797 3.885", "O 0.104 11.736 4.867", "O 1.511 5.709 7.866", "O 6.835 8.697 1.310", "O 7.717 0.879 11.915", "O 5.127 10.849 0.001", "O 4.954 0.647 11.764", "O 7.474 3.614 7.365", "O 4.986 1.793 4.559", "O 8.131 11.216 10.867", "O 12.065 6.968 1.856", "O 10.587 4.108 2.612", "O 9.433 8.293 2.715", "O 4.648 3.177 11.378", "O 8.315 3.408 1.176", "O 9.776 0.503 6.035", "O 12.663 3.858 9.616", "O 7.239 1.014 6.668", "O 11.499 5.275 7.257", "O 3.036 10.398 10.448", "O 4.777 10.374 3.015", "O 5.059 6.321 0.091", "O 7.725 10.772 8.111", "O 9.624 3.651 5.423", "O 2.068 12.389 7.967", "O 0.273 11.140 10.116", "O 6.202 0.283 9.640", "O 11.679 11.797 7.671", "O 3.534 3.218 6.336", "O 1.225 9.642 6.889", "O 9.674 0.539 8.955", "O 9.950 10.270 0.445", "O 6.087 8.605 9.042", "O 10.790 9.729 9.668", "O 8.522 6.446 1.127", "O 7.449 8.574 11.475", "O 7.634 2.093 3.634", "O 3.907 6.197 6.507", "O 6.844 5.148 11.039", "O 6.053 11.451 5.483", "O 10.237 2.477 11.402", "O 6.663 12.551 3.003", "O 4.629 2.724 8.413", "O 2.679 4.743 10.216", "O 7.326 11.766 0.610", "O 1.600 1.324 6.023", "O 3.956 0.142 1.739", "O 0.585 7.263 5.540", "O 7.595 9.501 3.885", "O 3.357 9.178 0.759", "O 11.198 10.434 3.155"], "greatest_shear_stress_from_being_held_cubic_GPa": 1.7}, "network_in_r²SCAN": {"percent_of_atoms_by_their_number_of_bonds": {"In": {"4": 2, "5": 32, "6": 56, "7": 10}, "Ta": {"5": 10, "6": 70, "7": 20}, "O": {"2": 1, "3": 50, "4": 49}}, "bonds'_quartiles_Å": {"In–O": [2.117, 2.174, 2.257], "Ta–O": [1.923, 1.999, 2.089]}, "percent_of_linked_polyhedra_that_share": {"a corner": 67, "an edge": 31, "a face": 2}, "radius_of_a_cell's_widest_void_to_the_nuclei_Å": 2.3, "Bragg_strength": 0.2, "percent_of_crystal-like_atoms": 2, "mean_Bader_charges_e": {"In": 1.95, "Ta": 2.99, "O": -1.28}}, "edge_states_in_HSE06": {"highest_filled": {"atoms_that_it_is_spread_over": 8, "percent_on": {"In": 6, "Ta": 0, "O": 94}}, "lowest_empty": {"atoms_that_it_is_spread_over": 134, "percent_on": {"In": 43, "Ta": 2, "O": 55}}}, "warnings_on_these_values": ["permittivities: soft_polar_mode", "DD-PBE0's ε∞: coarse_field_mesh"], "values": {"gap, in eV": {"r²SCAN": 1.64, "TASK": 2.54, "HSE06": 2.59, "HISS": 3.5, "DD-PBE0": 3.23, "DD-RSH-CAM": 3.93}, "valence edge against a reference at the O atoms, in eV": {"r²SCAN": -10.37, "TASK": -10.89, "HSE06": -11.06, "HISS": -12.09, "DD-PBE0": -11.43, "DD-RSH-CAM": -12.15}, "conduction edge against a reference at the O atoms, in eV": {"r²SCAN": -8.73, "TASK": -8.35, "HSE06": -8.47, "HISS": -8.59, "DD-PBE0": -8.2, "DD-RSH-CAM": -8.22}, "electron's effective mass, in m₀": {"r²SCAN": 0.274, "TASK": 0.326, "HSE06": 0.287}, "optical permittivity ε∞": {"r²SCAN": 4.59, "DD-PBE0": 4.2}, "ions' part of the static permittivity": {"r²SCAN": 14.7}, "density, in g/cm³": {"r²SCAN": 7.38}, "mean In–O bond, in Å": {"r²SCAN": 2.196}, "mean Ta–O bond, in Å": {"r²SCAN": 2.017}, "mean number of bonds of In": {"r²SCAN": 5.74}, "mean number of bonds of Ta": {"r²SCAN": 6.1}, "mean number of bonds of O": {"r²SCAN": 3.48}}, "ageing_in_r²SCAN": {"trials": 927, "distinct_lower_forms_found,_summed_over_their_rounds": 4, "lower_forms_taken": 3, "each_cell's_fall_in_energy_eV": [0.69], "like_trials_afterwards_at_random_sites": 24, "falls_of_over_0.04_eV_in_those": []}, "note_on_the_runs": "A run of the ageing, or of its test, holds up to about 50 relaxations, of which only the longest gives the steps and atoms below. A figure in a warning there is one run's.", "run_times": ["anneals by molecular dynamics, and relaxations with a learned potential, and not DFT, 3 runs (160 atoms): 112 to 767 s each on one shared H100.", "r²SCAN relaxation of the atoms and the volume, in our DFT code, 4 runs (160 atoms): 44 to 144 s each on 16 vCPUs (AMD EPYC, Intel Xeon).", "rough r²SCAN relaxations that age the cell, in our DFT code, 310 runs (159 to 161 atoms): 234 to 3,296 s each on 8 vCPUs (AMD EPYC, Intel Xeon).", "r²SCAN relaxations of the ageing's lower forms, in our DFT code, 3 runs (160 atoms): 111 to 170 s each on 16 vCPUs (Intel Xeon).", "permittivities by perturbation theory, in r²SCAN and then DD-PBE0, in our DFT code (160 atoms): 84 s on one H100.", "single points in r²SCAN, TASK, HSE06, HISS, DD-PBE0, DD-RSH-CAM, with the search for lower states, in our DFT code (160 atoms): 198 s on one H100.", "effective masses by perturbation theory, in r²SCAN, TASK and HSE06, in our DFT code (160 atoms): 39 s on one H100.", "r²SCAN relaxations that test the cell's ageing, in our DFT code (159 atoms): 1,605 s on 16 vCPUs (AMD EPYC)."]}